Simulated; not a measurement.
{"series": "Grain boundaries in C (diamond): the misorientation of the (113) twin, on other planes through [1-10]", "what_changes": "the plane's inclination to (113)", "about": "These values are gathered from the members' own records, and the series may have further members that aren't given here. A pair of members is compared in the methods that have both. The methods disagree on it if two put it in opposite orders, each by more than any stated margin, and it's otherwise too close to tell if one is within that margin. Signs are counted likewise. A percentage is null where the mean size is within the margin. Agreement between methods doesn't show that they're right.", "quantities": [{"quantity": "the boundary's energy, in J/m²", "methods_and_checks": ["DFT at 0 K in the DFT code, on the lowest form that a search with potentials found, but for any that was set aside. r²SCAN relaxed it, and HSE06 and PBEsol are single points, scaled to their own bulk volumes. The parted faces keep the boundary's repeat, with no larger reconstruction, and may keep part of the boundary. A larger repeat or a further search may find a weaker cut. Our energies of semiconductors' boundaries have no lab check, as we found no usable measurement in Si or Ge."], "members": [{"member": "0.0°, Σ11 (113)[1-10] symmetric tilt boundary", "r²SCAN": 2.456, "HSE06": 2.454, "PBEsol": 2.318}, {"member": "70.5°, Σ11 (77-1)/(-5-57)[1-10] asymmetric tilt boundary", "note": "Few or none of the search's random starts led straight to this form, so a lower one may well exist.", "r²SCAN": 3.409, "HSE06": 3.458, "PBEsol": 3.255}, {"member": "90.0°, Σ11 (332)[1-10] symmetric tilt boundary", "note": "With all its atoms free, the cleaved cell's thin grains or its second boundary changed, and r²SCAN's work of separation was 6.18 J/m². So the half of it around that boundary was held, which can leave the work a few per cent high.", "r²SCAN": 2.37, "HSE06": 2.403, "PBEsol": 2.275}], "agreement": {"margin": 0.02, "all methods": {"on_each_member's_sign": {"agree": 3, "disagree": 0}, "on_each_pair's_order": {"agree": 3, "disagree": 0}}, "HSE06 against r²SCAN": {"on_each_member's_sign": {"agree": 3, "disagree": 0}, "on_each_pair's_order": {"agree": 3, "disagree": 0}, "mean_difference": 0.0267, "mean_absolute_difference_as_percent_of_the_mean_size": 1.0, "mean_absolute_difference_in_changes_between_members_as_percent_of_their_mean_size": 4.9}, "PBEsol against r²SCAN": {"on_each_member's_sign": {"agree": 3, "disagree": 0}, "on_each_pair's_order": {"agree": 3, "disagree": 0}, "mean_difference": -0.129, "mean_absolute_difference_as_percent_of_the_mean_size": 4.7, "mean_absolute_difference_in_changes_between_members_as_percent_of_their_mean_size": 5.7}}}, {"quantity": "the work of separation, in J/m²", "methods_and_checks": ["DFT at 0 K in the DFT code, on the lowest form that a search with potentials found, but for any that was set aside. r²SCAN relaxed it, and HSE06 and PBEsol are single points, scaled to their own bulk volumes. The parted faces keep the boundary's repeat, with no larger reconstruction, and may keep part of the boundary. A larger repeat or a further search may find a weaker cut. Our energies of semiconductors' boundaries have no lab check, as we found no usable measurement in Si or Ge."], "members": [{"member": "0.0°, Σ11 (113)[1-10] symmetric tilt boundary", "r²SCAN": 8.05, "HSE06": 8.55, "PBEsol": 8.38}, {"member": "70.5°, Σ11 (77-1)/(-5-57)[1-10] asymmetric tilt boundary", "note": "Few or none of the search's random starts led straight to this form, so a lower one may well exist.", "r²SCAN": 6.84, "HSE06": 7.46, "PBEsol": 7.3}, {"member": "90.0°, Σ11 (332)[1-10] symmetric tilt boundary", "note": "With all its atoms free, the cleaved cell's thin grains or its second boundary changed, and r²SCAN's work of separation was 6.18 J/m². So the half of it around that boundary was held, which can leave the work a few per cent high.", "r²SCAN": 6.45, "HSE06": 7.45, "PBEsol": 7.45}], "agreement": {"margin": 0.04, "all methods": {"on_each_member's_sign": {"agree": 3, "disagree": 0}, "on_each_pair's_order": {"agree": 2, "disagree": 1}}, "HSE06 against r²SCAN": {"on_each_member's_sign": {"agree": 3, "disagree": 0}, "on_each_pair's_order": {"agree": 2, "disagree": 0, "too_close_to_tell": 1}, "mean_difference": 0.707, "mean_absolute_difference_as_percent_of_the_mean_size": 9.9, "mean_absolute_difference_in_changes_between_members_as_percent_of_their_mean_size": 31.2}, "PBEsol against r²SCAN": {"on_each_member's_sign": {"agree": 3, "disagree": 0}, "on_each_pair's_order": {"agree": 2, "disagree": 1}, "mean_difference": 0.597, "mean_absolute_difference_as_percent_of_the_mean_size": 8.4, "mean_absolute_difference_in_changes_between_members_as_percent_of_their_mean_size": 41.9}}}, {"quantity": "the excess volume, in Å³/Å²", "methods_and_checks": ["DFT at 0 K in the DFT code, on the lowest form that a search with potentials found, but for any that was set aside. r²SCAN relaxed it, and HSE06 and PBEsol are single points, scaled to their own bulk volumes. The parted faces keep the boundary's repeat, with no larger reconstruction, and may keep part of the boundary. A larger repeat or a further search may find a weaker cut. Our energies of semiconductors' boundaries have no lab check, as we found no usable measurement in Si or Ge."], "members": [{"member": "0.0°, Σ11 (113)[1-10] symmetric tilt boundary", "r²SCAN": 0.4}, {"member": "70.5°, Σ11 (77-1)/(-5-57)[1-10] asymmetric tilt boundary", "note": "Few or none of the search's random starts led straight to this form, so a lower one may well exist.", "r²SCAN": 0.12}, {"member": "90.0°, Σ11 (332)[1-10] symmetric tilt boundary", "note": "With all its atoms free, the cleaved cell's thin grains or its second boundary changed, and r²SCAN's work of separation was 6.18 J/m². So the half of it around that boundary was held, which can leave the work a few per cent high.", "r²SCAN": 0.15}]}]}